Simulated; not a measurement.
{"series": "Paramagnetic defects on a site of O in bixbyite In₂O₃, at the charge +2", "what_changes": "what is there (a small v is a vacancy)", "about": "These values are gathered from the members' own records, and the series may have further members that aren't given here. A pair of members is compared in the methods that have both. The methods disagree on it if two put it in opposite orders, each by more than any stated margin, and it's otherwise too close to tell if one is within that margin. Signs are counted likewise. A percentage is null where the mean size is within the margin. Agreement between methods doesn't show that they're right.", "quantities": [{"quantity": "the principal hyperfine coupling of ¹¹⁵In, for the shell and along the axis where it's largest in HSE06, in MHz", "methods_and_checks": ["These are calculated by DFT in VASP, in HSE06, a dielectric-dependent PBE0, r²SCAN and PBEsol, all at HSE06's static structure, with no spin–orbit coupling. Even in the hybrids, a small isotropic part can be off by tens of per cent or more for that reason, as each record's tests on radicals show. Each cell has one k-point. For the same spin density a coupling goes as 1/S. Against measured couplings, HSE06's median error in size was 7% for nuclei other than transition-metal guests' own, which passed our check, and 39% for those, which missed it: d³ and d⁵ ions were too small, and the d⁷ and d⁸ ions of Co, Ni and Cu too large."], "members": [{"member": "As_O, S = 1/2", "note": "never the lowest charge", "HSE06": -117.0, "DD-PBE0": -112.0, "r²SCAN": -100.0, "PBEsol": -83.5}, {"member": "Br_O, S = 1/2", "HSE06": -223.0, "DD-PBE0": -218.0, "r²SCAN": -218.0, "PBEsol": -135.0}, {"member": "N_O, S = 1/2", "HSE06": -236.0, "DD-PBE0": -228.0, "r²SCAN": -230.0, "PBEsol": -117.0}, {"member": "P_O, S = 1/2", "note": "never the lowest charge", "HSE06": -105.0, "DD-PBE0": -102.0, "r²SCAN": -109.0, "PBEsol": -79.0}], "agreement": {"margin": 1.0, "all methods": {"on_each_member's_sign": {"agree": 4, "disagree": 0}, "on_each_pair's_order": {"agree": 4, "disagree": 2}}, "DD-PBE0 against HSE06": {"on_each_member's_sign": {"agree": 4, "disagree": 0}, "on_each_pair's_order": {"agree": 6, "disagree": 0}, "mean_difference": 5.25, "mean_absolute_difference_as_percent_of_the_mean_size": 3.1, "mean_absolute_difference_in_changes_between_members_as_percent_of_their_mean_size": 3.0}, "r²SCAN against HSE06": {"on_each_member's_sign": {"agree": 4, "disagree": 0}, "on_each_pair's_order": {"agree": 5, "disagree": 1}, "mean_difference": 6.0, "mean_absolute_difference_as_percent_of_the_mean_size": 4.7, "mean_absolute_difference_in_changes_between_members_as_percent_of_their_mean_size": 12.8}, "PBEsol against HSE06": {"on_each_member's_sign": {"agree": 4, "disagree": 0}, "on_each_pair's_order": {"agree": 5, "disagree": 1}, "mean_difference": 66.6, "mean_absolute_difference_as_percent_of_the_mean_size": 39.1, "mean_absolute_difference_in_changes_between_members_as_percent_of_their_mean_size": 66.8}}}, {"quantity": "the principal hyperfine coupling of ¹⁷O, for the shell and along the axis where it's largest in HSE06, in MHz", "methods_and_checks": ["These are calculated by DFT in VASP, in HSE06, a dielectric-dependent PBE0, r²SCAN and PBEsol, all at HSE06's static structure, with no spin–orbit coupling. Even in the hybrids, a small isotropic part can be off by tens of per cent or more for that reason, as each record's tests on radicals show. Each cell has one k-point. For the same spin density a coupling goes as 1/S. Against measured couplings, HSE06's median error in size was 7% for nuclei other than transition-metal guests' own, which passed our check, and 39% for those, which missed it: d³ and d⁵ ions were too small, and the d⁷ and d⁸ ions of Co, Ni and Cu too large."], "members": [{"member": "As_O, S = 1/2", "note": "never the lowest charge", "HSE06": -39.1, "DD-PBE0": -38.8, "r²SCAN": -45.5, "PBEsol": -33.8}, {"member": "Br_O, S = 1/2", "HSE06": -266.0, "DD-PBE0": -262.0, "r²SCAN": -277.0, "PBEsol": -190.0}, {"member": "N_O, S = 1/2", "HSE06": -120.0, "DD-PBE0": -119.0, "r²SCAN": -131.0, "PBEsol": -102.0}, {"member": "P_O, S = 1/2", "note": "never the lowest charge", "HSE06": -48.1, "DD-PBE0": -47.6, "r²SCAN": -54.5, "PBEsol": -40.3}], "agreement": {"margin": 1.0, "all methods": {"on_each_member's_sign": {"agree": 4, "disagree": 0}, "on_each_pair's_order": {"agree": 6, "disagree": 0}}, "DD-PBE0 against HSE06": {"on_each_member's_sign": {"agree": 4, "disagree": 0}, "on_each_pair's_order": {"agree": 6, "disagree": 0}, "mean_difference": 1.45, "mean_absolute_difference_as_percent_of_the_mean_size": 1.2, "mean_absolute_difference_in_changes_between_members_as_percent_of_their_mean_size": 1.5}, "r²SCAN against HSE06": {"on_each_member's_sign": {"agree": 4, "disagree": 0}, "on_each_pair's_order": {"agree": 6, "disagree": 0}, "mean_difference": -8.7, "mean_absolute_difference_as_percent_of_the_mean_size": 7.4, "mean_absolute_difference_in_changes_between_members_as_percent_of_their_mean_size": 2.4}, "PBEsol against HSE06": {"on_each_member's_sign": {"agree": 4, "disagree": 0}, "on_each_pair's_order": {"agree": 6, "disagree": 0}, "mean_difference": 26.8, "mean_absolute_difference_as_percent_of_the_mean_size": 22.6, "mean_absolute_difference_in_changes_between_members_as_percent_of_their_mean_size": 29.5}}}]}